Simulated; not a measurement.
{"formula": "Ag2GeTeO6", "space_group": "P-31c", "property": "orbital make-up of the electronic states", "method": {"name": "r²SCAN, with Löwdin's projections of the states", "program": "our DFT code", "known_error": "In our tests on 61 crystals, our DFT code and VASP agreed within 0.05 eV on a centre and 1 point on a share nine times in ten, but another choice of orbitals often changes a share by 10 to 60% of itself, and typically moves a centre by 0.1 eV, or by 0.3 for an early metal's d and 0.7 for a metal's p."}, "notes": ["Our DFT code projects the states on free atoms' orbitals, made orthogonal by Löwdin's method, and our own script averages over energy, so counts and shares are approximate.", "A shell's centre is the mean energy of the middle 80% of its filled states, over all its element's atoms, and its marks are the means around their 10% and 90% points. Its count includes its share of the bonds, so a formally empty shell has one too.", "What a shell has below the lowest energy that is counted, as in the 2s bands of N, O and F, is left out, so its count can be short.", "Energies are from the valence-band top, and states are counted down to −12 eV, or −17 for Ge 4s and Te 5s. A shell may have gaps between its marks, so its centre is a mean and needn't be a level. Weight in a distant band can pull a mark far out, and the centre too.", "The shares of the highest filled and the lowest empty state are means over any states that are degenerate with them. Those within 0.3 eV can differ, since a flatter band nearby can outweigh that state.", "These states are calculated without spin–orbit coupling, which would split Te 5p.", "The remaining notes are on the crystal's structure and ground state.", "r²SCAN puts Cu's and Ag's filled d levels too high, so such a compound's gap is typically 0.8 to 1.5 eV too narrow, and can close."], "caution": "Some of these results are doubtful; see the notes after them.", "values": {"filled_shells": {"Ag 4d": {"electrons_per_atom": 9.9, "centre_eV": -1.54, "lower_mark_eV": -3.2, "upper_mark_eV": -0.5}, "Ge 4s": {"electrons_per_atom": 0.6, "centre_eV": -8.55, "lower_mark_eV": -11.2, "upper_mark_eV": -7.1}, "Ge 4p": {"electrons_per_atom": 0.9, "centre_eV": -5.61, "lower_mark_eV": -7.2, "upper_mark_eV": -3.6}, "Te 5s": {"electrons_per_atom": 0.8, "centre_eV": -10.7, "lower_mark_eV": -11.5, "upper_mark_eV": -7.6}, "Te 5p": {"electrons_per_atom": 1.3, "centre_eV": -6.36, "lower_mark_eV": -7.3, "upper_mark_eV": -3.6}, "O 2p": {"electrons_per_atom": 5.0, "centre_eV": -3.73, "lower_mark_eV": -7.1, "upper_mark_eV": -1.2}}, "shares_within_0.3_eV_of_the_valence_band_top_percent": {"Ag 4d": 60, "O 2p": 37, "the rest": 3}, "shares_within_0.3_eV_of_the_conduction_band_bottom_percent": {"O 2p": 16, "Te 5s": 14, "Ge 4s": 3, "Ag 4d": 2, "the rest": 65}, "shares_of_the_highest_filled_state_percent": {"Ag 4d": 59, "O 2p": 40, "the rest": 2}, "shares_of_the_lowest_empty_state_percent": {"Te 5s": 14, "O 2p": 11, "Ge 4s": 4, "Ag 4d": 1, "the rest": 70}}, "structure": {"cell": {"a": 5.117, "c": 11.317}, "sites": [["Ag", "4f", "1/3", "2/3", 0.535], ["Ge", "2c", "1/3", "2/3", 0.25], ["Te", "2a", 0, 0, 0.25], ["O", "12i", 0.0539, 0.3393, 0.1545]], "relaxed_in": "r²SCAN", "starting_structure": "a guess, made by putting other elements into another crystal's structure, and relaxing or resizing it with learned potentials"}, "ground_state": {"method": "r²SCAN", "program": "our DFT code", "energy_above_hull_meV_per_atom": 0, "magnetic_order": "none"}, "notes_on_the_results": {"notes": ["The rest of the states lies in shells that aren't named, such as most elements' outer s, or in no orbital, as between the atoms. At the conduction-band bottom it is so large that the named shells are a poor description. Most metals' empty p shells aren't projected on, so their neighbours' counts and shares take in part of that weight."]}, "run_times": {"this_property": ["Our DFT code, r²SCAN single point with density of states (20 atoms, 147 k-points, 845-point k-mesh for the density of states): 17 s on 16 vCPUs (AMD EPYC)."]}}